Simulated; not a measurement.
{"material": "Pm-3m CoGa(110) on P3₁21 GeO₂(10-11)", "family": "metals on semiconductors and insulators", "design": {"substrate": "GeO2 P3_121", "film": "CoGa", "fit": 1}, "method": "One abrupt interface between two stoichiometric slabs in vacuum, at 0 K, with the film strained to the substrate. Indices are on the axes of each space group's standard setting. Each crystal was relaxed beforehand in r²SCAN+rVV10 in VASP. The learned potential PET-MAD ranked its faces and endings, and with D3 chose the arrangement, and but for magnetic metals and some other magnets set the film's thinning and inner displacements and each slab's far face, which DFT holds as they are. r²SCAN+rVV10 in our DFT code (PAW, 480 eV, dipole correction) relaxed up to 6 Å on each side of the interface, and the same atoms of each slab alone, for up to three pairs of endings. The values are those of the pair with the highest work of separation less the cost of its two cuts, which is the potential's less what the bare slabs gain in DFT. That pair's bare substrate is then looked up in a table, made once beforehand, of the slabs that this library's calculations relaxed for the same cut of that face. The lowest in the same cell and on the same k-mesh is taken, unless one on another mesh, or in a smaller cell that tiles this one, is clearly lower. Any with more paired anions is passed over. The table's slab is run as it stands, in this cell and on this k-mesh, and here it's 0.21 J/m² lower than the search's own. So the work of separation, the substrate's bare levels and the dipole are that slab's. The bare film is the search's own, and may not be its lowest. The field that carries the joined cell's band edges to the interface is still fitted with the search's own slab. Band edges are those of the unstrained bulk crystals in HSE06, plus any spin–orbit shift, lined up by the atoms' potentials in each slab's middle, and followed to the interface along any field there. The spin–orbit shifts of GeO₂ are from r²SCAN in VASP.", "check_against_measurements": {"summary": "The barriers were compared with published measurements on 249 pairs, whatever face was measured and with a pair's two barriers related by its measured gap, and were 0.45 eV off for electrons and 0.53 for holes (root mean square), with the largest misses on wide gaps. Their differences between two substrates under one metal beat predicting none, though for electrons only narrowly without the gaps of over 5 eV, but those between two metals on one substrate didn't: they were 0.44 eV off against 0.38, though 70% of those measured at 0.2 eV or more had the right sign. The works were compared with those of 62 pairs, mostly from liquid drops on ceramics or glass and then raised by 28% (the median by which the solid metals' calculated surface energies exceed their liquids' measured surface tensions), and were 0.76 J/m² too high on average, most of all on nitrides, SiC and diamond, and their differences were worse than predicting none (1.04 against 0.54 J/m²). The dipole is unchecked. Where two metals' barriers were calculated to differ by 0.65 eV or more, the measured difference was typically a third of that, so a ranking of metals is the calculation's, and may not hold in real contacts. The 25 electron barriers that were calculated at 0.6 eV or less, with 1.5 eV or more for holes, were 0.5 eV too low on average. About a fifth of the library was added after this comparison: most of its magnets, ordered alloys and semimetals, every crystal of over 24 atoms, and those with Pr, Nd or a noble gas. Eleven electron barriers with those metals, seven of them Cr's, were then 0.77 eV off, or 0.43 without Cr on BN, which was 2.2 eV too low. Three more were stopped unfinished.", "properties": {"electron barrier": {"bar": "missed, with an error in a change of substrate of 0.63 eV, against a bar of 0.40 and 1.31 for predicting no change", "least_change_taken_as_resolved": "0.65 eV"}, "hole barrier": {"bar": "missed, with an error in a change of substrate of 0.80 eV, against a bar of 0.40 and 1.71 for predicting no change", "least_change_taken_as_resolved": "0.8 eV"}}, "failed": {"a barrier's change between two metals on one substrate": "an error of 0.44 eV, against a bar of 0.40 and 0.38 for predicting no change", "work of separation": "an error in a change of 1.04 J/m², against a bar of 0.45 and 0.54 for predicting no change"}}, "known_limit": "Against measurements of liquid metals on crystals with a gap, this method's works of separation did worse than predicting no change. They are those of ideal, clean faces, and can be many times the measured ones, above all on diamond, SiC and nitrides.", "warnings": ["CoGa is taken to have no magnetic order, and so has no spin here, whether or not r²SCAN would give it a moment.", "Nothing tests how far the two crystals would react in time, or whether this interface could be grown. Other faces, endings or oxygen contents can give very different values."], "caution": "Some of these results are doubtful; see the notes after them.", "substrate": {"formula": "GeO2", "space_group": "P3_121", "lattice_lengths_A": [4.927, 4.927, 5.651], "face": "(10-11)", "cells_in_the_ending": 1, "outer_planes_before_relaxing": "O, GeO at 0.9 Å, GeO₂ at 1.3 Å, GeO at 1.8 Å", "on_the_relaxed_bare_face": "each element's outermost atom lies at a depth of 0.0 Å for O and 1.1 Å for Ge", "hse06_gap_eV": 5.43, "r2scan_rvv10_gap_without_spin_orbit_coupling_eV": 4.14, "spin_orbit_coupling_included": true, "bare_ionisation_energy_eV": 9.48, "bare_electron_affinity_eV": 4.05}, "film": {"formula": "CoGa", "space_group": "Pm-3m", "lattice_lengths_A": [2.836, 2.836, 2.836], "face": "(110)", "cells_in_the_ending": 1, "outer_planes_before_relaxing": "CoGa, CoGa at 2.0 Å", "on_the_relaxed_bare_face": "each element's outermost atom lies at a depth of 0.0 Å for Ga and 0.3 Å for Co", "note": "The lattice lengths are the unstrained crystal's, and the bare levels the strained film's.", "bare_work_function_eV": 5.0}, "fit": "6 cells of CoGa(110) on 2 of GeO₂(10-11), with [1-11] along [1-210], in 69.8 Å² and 180 atoms; the film is strained by +1.9% and +0.3% in the plane and −0.7% along its normal", "values": {"electron_barrier_eV": 1.32, "hole_barrier_eV": 4.11, "work_of_separation_J_per_m2": 1.47, "shortest_distance_across_A": 1.98, "interface_dipole_eV": -0.37}, "standard_errors": {"electron_barrier_eV": 0.07, "hole_barrier_eV": 0.07, "interface_dipole_eV": 0.07}, "definitions": {"electron_barrier_eV": "The substrate's conduction edge less the Fermi level.", "hole_barrier_eV": "The Fermi level less the substrate's valence edge.", "work_of_separation_J_per_m2": "The energy to part the interface into two relaxed slabs, with the film still strained.", "shortest_distance_across_A": "The shortest distance between an atom of the substrate and one of the film.", "interface_dipole_eV": "How far joining raises the film's levels against the substrate's, from where a common vacuum level puts them.", "standard_errors": "Rough allowances for tied endings, a field in a slab, charge in r²SCAN's bands or a semimetal's gap on the k-mesh. They aren't statistical, and leave out the method's own error."}, "search": ["the learned potential PET-MAD, with D3's dispersion, relaxed 32 placings, and has a work of separation of 1.74 J/m² for this one, against its own bare slabs", "GeO₂ ends, before relaxing and in one cell of its face, in O, GeO at 0.9 Å, GeO₂ at 1.3 Å, GeO at 1.8 Å", "CoGa ends, before relaxing and in one cell of its face, in CoGa, CoGa at 2.0 Å"], "other_endings": [], "bonding": "shortest distance across 1.98 Å (Ga–O, the film's atom first); contacts within 1.17 times their covalent radii and 0.7 Å of both atoms' shortest: Ga–O 2.9 per nm² at 1.98–2.02 Å, Co–O 5.7 per nm² at 1.98–2.19 Å, Co–Ge 2.9 per nm² at 2.34 Å, Ga–Ge 1.4 per nm² at 2.82 Å", "structure": {"cell_A": [[4.927, 0.0, 0.0], [0.0, 14.162, 0.0], [0.0, 0.0, 44.8]], "symbols": "O O Ge O Ge O Ge O O O O Ge O Ge O Ge O O O O Ge O Ge O Ge O O O O Ge O Ge O Ge O O O O Ge O Ge O Ge O O O O Ge O Ge O Ge O O O O Ge O Ge O Ge O O O O Ge O Ge O Ge O O O O Ge O Ge O Ge O O O O Ge O Ge O Ge O O O O Ge O Ge O Ge O O O O Ge O Ge O Ge O O Co Ga Co Ga Co Ga Co Ga Co Ga Co Ga Co Ga Co Ga Co Ga Co Ga Co Ga Co Ga Co Ga Co Ga Co Ga Co Ga Co Ga Co Ga Co Ga Co Ga Co Ga Co Ga Co Ga Co Ga Co Ga Co Ga Co Ga Co Ga Co Ga Co Ga Co Ga Co Ga Co Ga Co Ga Co Ga Co Ga", "substrate_atoms": 108, "positions_from_the_learned_potential_A": [[1.52, 1.93, 6.78], [4.48, 4.03, 7.49], [3.96, 14.14, 8.88], [2.32, 5.78, 8.07], [0.6, 2.66, 7.93], [4.75, 6.81, 8.62], [3.93, 5.26, 8.53], [4.39, 1.62, 8.93], [1.4, 3.35, 9.41], [3.9, 4.8, 10.24], [1.8, 6.72, 10.83], [1.16, 2.75, 11.01], [2.0, 1.22, 11.31], [2.81, 5.28, 11.47], [4.5, 2.46, 11.69], [3.62, 1.0, 11.9], [1.73, 4.05, 12.04], [3.76, 5.78, 12.83], [3.76, 0.46, 13.54], [1.73, 2.19, 14.32], [3.56, 5.3, 14.5], [4.37, 3.77, 14.79], [2.73, 0.87, 14.89], [1.91, 5.05, 14.98], [1.1, 3.52, 15.27], [4.19, 6.62, 15.45], [3.76, 1.27, 16.23], [1.3, 3.04, 16.94], [4.19, 4.77, 17.73], [3.56, 0.79, 17.91], [1.91, 6.34, 18.19], [0.26, 3.44, 18.29], [1.91, 0.54, 18.39], [3.56, 6.09, 18.68], [4.19, 2.12, 18.85], [1.3, 3.85, 19.64], [3.76, 5.61, 20.35], [4.23, 0.24, 21.24], [1.09, 3.35, 21.3], [1.9, 1.83, 21.65], [2.66, 6.02, 21.62], [4.37, 3.1, 21.8], [3.56, 1.59, 22.11], [1.73, 4.67, 22.25], [3.7, 6.48, 22.94], [3.62, 1.13, 23.8], [1.63, 2.9, 25.05], [3.47, 5.86, 24.54], [4.33, 4.37, 24.75], [2.77, 1.62, 25.22], [1.84, 5.73, 25.11], [0.86, 4.37, 25.77], [1.92, 0.14, 25.83], [4.01, 1.78, 26.46], [3.99, 9.01, 6.78], [2.02, 11.11, 7.49], [1.49, 7.06, 8.88], [4.78, 12.87, 8.07], [3.07, 9.74, 7.93], [2.28, 13.89, 8.62], [1.46, 12.34, 8.53], [1.93, 8.7, 8.93], [3.87, 10.43, 9.41], [1.43, 11.88, 10.24], [4.27, 13.8, 10.83], [3.62, 9.83, 11.01], [4.47, 8.3, 11.31], [0.34, 12.36, 11.47], [2.04, 9.54, 11.69], [1.15, 8.08, 11.9], [4.19, 11.13, 12.04], [1.3, 12.86, 12.83], [1.3, 7.54, 13.54], [4.19, 9.28, 14.32], [1.1, 12.38, 14.5], [1.91, 10.85, 14.79], [0.26, 7.95, 14.89], [4.37, 12.13, 14.98], [3.56, 10.6, 15.27], [1.73, 13.71, 15.45], [1.3, 8.36, 16.23], [3.76, 10.12, 16.94], [1.73, 11.85, 17.73], [1.1, 7.87, 17.91], [4.37, 13.42, 18.19], [2.73, 10.52, 18.29], [4.37, 7.62, 18.39], [1.1, 13.17, 18.68], [1.73, 9.2, 18.85], [3.76, 10.93, 19.64], [1.3, 12.69, 20.35], [1.68, 7.31, 20.98], [3.56, 10.45, 21.3], [4.35, 8.91, 21.6], [0.29, 13.06, 21.75], [1.9, 10.18, 21.76], [1.1, 8.64, 21.95], [4.2, 11.74, 22.27], [1.18, 13.45, 23.23], [1.39, 8.0, 23.56], [4.57, 9.85, 24.6], [1.36, 12.87, 24.86], [2.44, 11.52, 24.9], [0.48, 8.37, 24.98], [4.88, 12.39, 25.85], [3.79, 10.84, 25.86], [4.23, 7.15, 25.54], [1.5, 8.53, 26.39], [0.24, 1.5, 37.75], [4.35, 3.86, 38.02], [3.52, 2.68, 35.84], [1.06, 2.68, 35.88], [0.24, 1.5, 33.88], [4.35, 3.86, 33.9], [3.53, 2.67, 31.93], [1.06, 2.68, 31.92], [0.23, 1.46, 29.98], [4.37, 3.85, 29.96], [3.43, 2.7, 28.09], [1.05, 2.64, 28.01], [1.88, 3.86, 37.75], [1.06, 6.22, 38.02], [0.24, 5.04, 35.84], [2.7, 5.04, 35.88], [1.88, 3.86, 33.88], [1.06, 6.22, 33.9], [0.25, 5.06, 31.91], [2.72, 5.06, 31.92], [1.92, 3.86, 30.0], [1.08, 6.23, 29.89], [0.32, 4.92, 27.97], [2.77, 5.03, 27.92], [0.24, 8.58, 37.75], [4.35, 10.94, 38.02], [3.52, 9.76, 35.84], [1.06, 9.76, 35.88], [0.24, 8.58, 33.88], [4.35, 10.94, 33.9], [3.51, 9.76, 31.91], [1.05, 9.74, 31.9], [0.22, 8.6, 29.88], [4.35, 10.98, 29.94], [3.61, 9.94, 27.98], [1.07, 9.8, 27.83], [3.53, 6.22, 37.75], [2.7, 8.58, 38.02], [1.88, 7.4, 35.84], [4.35, 7.4, 35.88], [3.53, 6.22, 33.88], [2.7, 8.58, 33.9], [1.89, 7.41, 31.9], [4.36, 7.42, 31.89], [3.54, 6.23, 29.94], [2.7, 8.6, 29.87], [1.96, 7.37, 27.98], [4.35, 7.29, 27.77], [1.88, 10.94, 37.75], [1.06, 13.3, 38.02], [0.24, 12.12, 35.84], [2.7, 12.12, 35.88], [1.88, 10.94, 33.88], [1.06, 13.3, 33.9], [0.24, 12.12, 31.93], [2.7, 12.12, 31.92], [1.85, 10.94, 29.96], [1.04, 13.3, 29.94], [0.22, 12.2, 27.9], [2.64, 12.16, 28.02], [3.53, 13.3, 37.75], [2.7, 1.5, 38.02], [1.88, 0.32, 35.84], [4.35, 0.32, 35.88], [3.53, 13.3, 33.88], [2.7, 1.5, 33.9], [1.88, 0.31, 31.94], [4.34, 0.32, 31.93], [3.52, 13.32, 29.98], [2.69, 1.47, 29.95], [1.81, 0.29, 27.96], [4.32, 0.35, 27.85]], "relaxed_positions_A": [[1.52, 1.93, 6.78], [4.48, 4.03, 7.49], [3.96, 14.14, 8.88], [2.32, 5.78, 8.07], [0.6, 2.66, 7.93], [4.75, 6.81, 8.62], [3.93, 5.26, 8.53], [4.39, 1.62, 8.93], [1.4, 3.35, 9.41], [3.9, 4.8, 10.24], [1.8, 6.72, 10.83], [1.16, 2.75, 11.01], [2.0, 1.22, 11.31], [2.81, 5.28, 11.47], [4.5, 2.46, 11.69], [3.62, 1.0, 11.9], [1.73, 4.05, 12.04], [3.76, 5.78, 12.83], [3.76, 0.46, 13.54], [1.73, 2.19, 14.32], [3.56, 5.3, 14.5], [4.37, 3.77, 14.79], [2.73, 0.87, 14.89], [1.91, 5.05, 14.98], [1.1, 3.52, 15.27], [4.19, 6.62, 15.45], [3.76, 1.27, 16.23], [1.3, 3.04, 16.94], [4.19, 4.77, 17.73], [3.56, 0.79, 17.91], [1.91, 6.34, 18.19], [0.26, 3.44, 18.29], [1.91, 0.54, 18.39], [3.56, 6.09, 18.68], [4.19, 2.12, 18.85], [1.3, 3.85, 19.64], [3.76, 5.61, 20.35], [4.22, 0.24, 21.22], [1.09, 3.35, 21.31], [1.9, 1.82, 21.61], [2.66, 6.03, 21.63], [4.36, 3.09, 21.77], [3.55, 1.58, 22.11], [1.73, 4.68, 22.23], [3.71, 6.48, 22.93], [3.62, 1.12, 23.79], [1.63, 2.9, 25.0], [3.48, 5.85, 24.54], [4.35, 4.36, 24.7], [2.76, 1.62, 25.22], [1.84, 5.72, 25.05], [0.86, 4.37, 25.77], [1.9, 0.13, 25.8], [4.02, 1.76, 26.45], [3.99, 9.01, 6.78], [2.02, 11.11, 7.49], [1.49, 7.06, 8.88], [4.78, 12.87, 8.07], [3.07, 9.74, 7.93], [2.28, 13.89, 8.62], [1.46, 12.34, 8.53], [1.93, 8.7, 8.93], [3.87, 10.43, 9.41], [1.43, 11.88, 10.24], [4.27, 13.8, 10.83], [3.62, 9.83, 11.01], [4.47, 8.3, 11.31], [0.34, 12.36, 11.47], [2.04, 9.54, 11.69], [1.15, 8.08, 11.9], [4.19, 11.13, 12.04], [1.3, 12.86, 12.83], [1.3, 7.54, 13.54], [4.19, 9.28, 14.32], [1.1, 12.38, 14.5], [1.91, 10.85, 14.79], [0.26, 7.95, 14.89], [4.37, 12.13, 14.98], [3.56, 10.6, 15.27], [1.73, 13.71, 15.45], [1.3, 8.36, 16.23], [3.76, 10.12, 16.94], [1.73, 11.85, 17.73], [1.1, 7.87, 17.91], [4.37, 13.42, 18.19], [2.73, 10.52, 18.29], [4.37, 7.62, 18.39], [1.1, 13.17, 18.68], [1.73, 9.2, 18.85], [3.76, 10.93, 19.64], [1.3, 12.69, 20.35], [1.68, 7.31, 20.96], [3.55, 10.44, 21.3], [4.35, 8.9, 21.54], [0.29, 13.06, 21.76], [1.89, 10.17, 21.73], [1.09, 8.63, 21.94], [4.19, 11.74, 22.25], [1.18, 13.45, 23.22], [1.39, 8.0, 23.54], [4.55, 9.83, 24.54], [1.36, 12.85, 24.87], [2.47, 11.52, 24.84], [0.48, 8.37, 24.96], [4.9, 12.33, 25.84], [3.77, 10.79, 25.83], [4.24, 7.15, 25.51], [1.53, 8.56, 26.35], [0.26, 1.5, 37.79], [4.36, 3.86, 38.06], [3.54, 2.68, 35.88], [1.08, 2.68, 35.91], [0.26, 1.5, 33.91], [4.36, 3.86, 33.93], [3.55, 2.68, 31.95], [1.08, 2.68, 31.95], [0.25, 1.46, 30.0], [4.38, 3.86, 29.96], [3.45, 2.71, 28.09], [1.07, 2.65, 28.04], [1.9, 3.86, 37.79], [1.08, 6.22, 38.06], [0.26, 5.04, 35.88], [2.72, 5.05, 35.91], [1.9, 3.86, 33.91], [1.08, 6.23, 33.93], [0.27, 5.06, 31.93], [2.73, 5.06, 31.95], [1.94, 3.86, 30.03], [1.09, 6.23, 29.89], [0.32, 4.92, 27.98], [2.78, 5.04, 27.92], [0.26, 8.58, 37.79], [4.36, 10.95, 38.06], [3.54, 9.76, 35.88], [1.08, 9.77, 35.91], [0.26, 8.58, 33.91], [4.36, 10.95, 33.93], [3.53, 9.76, 31.93], [1.07, 9.75, 31.93], [0.24, 8.61, 29.92], [4.37, 10.98, 29.95], [3.62, 9.92, 27.99], [1.09, 9.79, 27.84], [3.54, 6.22, 37.79], [2.72, 8.59, 38.06], [1.9, 7.4, 35.88], [4.36, 7.41, 35.91], [3.54, 6.22, 33.91], [2.72, 8.59, 33.93], [1.91, 7.41, 31.91], [4.37, 7.42, 31.92], [3.56, 6.24, 29.96], [2.73, 8.6, 29.88], [1.97, 7.39, 27.99], [4.37, 7.3, 27.77], [1.9, 10.94, 37.79], [1.08, 13.31, 38.06], [0.26, 12.12, 35.88], [2.72, 12.13, 35.91], [1.9, 10.94, 33.91], [1.08, 13.31, 33.93], [0.25, 12.12, 31.94], [2.72, 12.12, 31.94], [1.87, 10.94, 29.98], [1.07, 13.3, 29.95], [0.23, 12.2, 27.93], [2.65, 12.15, 28.03], [3.54, 13.31, 37.79], [2.72, 1.5, 38.06], [1.9, 0.32, 35.88], [4.36, 0.32, 35.91], [3.54, 13.31, 33.91], [2.72, 1.5, 33.93], [1.9, 0.31, 31.95], [4.36, 0.32, 31.96], [3.55, 13.32, 29.98], [2.71, 1.47, 29.96], [1.84, 0.3, 27.99], [4.34, 0.35, 27.85]], "largest_force_eV_per_A": 0.032}, "notes_on_the_results": {"warnings": ["The slab of GeO₂ carries a field, by which its levels are put 0.45 eV higher at the interface than in its middle. The values are less sure for that.", "Alone, the slab of GeO₂ has states deep in its gap, as a face that isn't fully reconstructed does. Its bare levels, the dipole and the work may therefore be far from a real surface's, and so may the line-up where the crystals hardly bond.", "Alone, the slab of GeO₂ has rearranged, moving an atom of O by 2.0 Å. Its bare levels are that slab's, and the work is measured against it.", "The method joins the film to the table's slab again only where under 0.5 J/m² of work is left, so this joined cell is the search's own, and may not be the lowest. A lower one would have a higher work, and could have another line-up and dipole.", "The comparison with measurements had each search's own bare slabs and joined cell, so it doesn't test a work that is found this way."]}, "run_times": ["structure search with the learned potential PET-MAD and D3 (180 atoms): 560 s on 16 vCPUs (AMD EPYC).", "r²SCAN+rVV10 potentials and edges of a bulk crystal in our DFT code (9 atoms): 4 s on 16 vCPUs (AMD EPYC).", "HSE06 band edges of a bulk crystal in our DFT code (9 atoms): 9 s on 16 vCPUs (AMD EPYC).", "r²SCAN+rVV10 relaxation of a slab in our DFT code, 3 runs (72 to 180 atoms): 59 to 1,315 s each on 16 vCPUs (AMD EPYC).", "r²SCAN+rVV10 single point of a slab in our DFT code, 3 runs (72 to 180 atoms): 107 to 670 s each on 16 vCPUs (AMD EPYC, Intel Xeon).", "r²SCAN+rVV10 single point of the table's slab in our DFT code (108 atoms): 83 s on 16 vCPUs (AMD EPYC).", "HSE06 band edges of GeO₂, at listed points and over the zone, in our DFT code (9 atoms): 12 s on 16 vCPUs (Intel Xeon)."]}